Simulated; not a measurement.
{"material": "Pnma YAlO₃(100) on Pca2₁ HfO₂(110)", "family": "junctions of semiconductors and insulators", "design": {"substrate": "HfO2 Pca2_1", "film": "YAlO3", "fit": 1}, "method": "One abrupt interface between two stoichiometric slabs in vacuum, at 0 K, with the film strained to the substrate. Indices are on the axes of each space group's standard setting. Each crystal was relaxed beforehand in r²SCAN+rVV10 in VASP. The learned potential PET-MAD ranked its faces and endings, and with D3 chose the arrangement, and but for magnetic metals and some other magnets set the film's thinning and inner displacements and each slab's far face, which DFT holds as they are. r²SCAN+rVV10 in our DFT code (PAW, 480 eV, dipole correction) relaxed up to 6 Å on each side of the interface, and the same atoms of each slab alone, for up to three pairs of endings. The values are those of the pair with the highest work of separation less the cost of its two cuts, which is the potential's less what the bare slabs gain in DFT. Band edges are those of the unstrained bulk crystals in HSE06, plus any spin–orbit shift from r²SCAN in VASP, lined up by the atoms' potentials in each slab's middle, and followed to the interface along any field there.", "check_against_measurements": {"summary": "The valence offsets were compared with published measurements on 103 pairs, whatever face was measured, and the conduction offsets on 40, many of them derived from measured gaps. They were 0.91 and 0.93 eV off (root mean square). Half of the valence offsets were within 0.38 eV, but 19 missed by over 1 eV, and the worst by 3.9 eV. Sorted afterwards, those with a face that is said to be made neutral by a partly filled plane, or with a warning of a field, did no better than predicting no change, and those with a gap of over 6 eV were about 1.2 eV off. The work and the dipole are unchecked. About a fifth of the library was added after this comparison: most of its magnets, ordered alloys and semimetals, every crystal of over 24 atoms, and those with Pr, Nd or a noble gas.", "properties": {"valence offset": {"bar": "missed, with a mean error in a change of 0.92 eV, against a bar of 0.35 and 1.76 for predicting no change", "least_change_taken_as_resolved": "0.95 eV"}, "conduction offset": {"bar": "missed, with a mean error in a change of 0.70 eV, against a bar of 0.35 and 1.42 for predicting no change", "least_change_taken_as_resolved": "0.95 eV"}}}, "warnings": ["Nothing tests how far the two crystals would react in time, or whether this interface could be grown. Other faces, endings or oxygen contents can give very different values."], "substrate": {"formula": "HfO2", "space_group": "Pca2_1", "lattice_lengths_A": [5.223, 5.015, 5.037], "face": "(110)", "cells_in_the_ending": 1, "outer_planes_before_relaxing": "HfO₃, Hf at 0.4 Å, O at 0.9 Å, O at 1.3 Å", "on_the_relaxed_bare_face": "each element's outermost atom lies at a depth of 0.0 Å for O and 0.4 Å for Hf", "hse06_gap_eV": 6.04, "r2scan_rvv10_gap_without_spin_orbit_coupling_eV": 4.95, "spin_orbit_coupling_included": true, "bare_ionisation_energy_eV": 7.11, "bare_electron_affinity_eV": 1.07}, "film": {"formula": "YAlO3", "space_group": "Pnma", "lattice_lengths_A": [5.308, 7.359, 5.168], "face": "(100)", "cells_in_the_ending": 1, "outer_planes_before_relaxing": "O₂, YAl₂O at 1.0 Å, YO at 1.3 Å, O₂ at 2.2 Å", "on_the_relaxed_bare_face": "each element's outermost atom lies at a depth of 0.0 Å for O, 0.6 Å for Y and 1.0 Å for Al", "note": "The lattice lengths are the unstrained crystal's, and the bare levels the strained film's.", "hse06_gap_eV": 7.36, "r2scan_rvv10_gap_without_spin_orbit_coupling_eV": 6.24, "spin_orbit_coupling_included": true, "bare_ionisation_energy_eV": 7.83, "bare_electron_affinity_eV": 0.47}, "fit": "1 cell of YAlO₃(100) on 1 of HfO₂(110), with [001] along [001], in 36.5 Å² and 130 atoms; the film is strained by −1.6% and −2.5% in the plane and +1.8% along its normal", "values": {"valence_offset_eV": -0.44, "conduction_offset_eV": 0.87, "work_of_separation_J_per_m2": 2.41, "shortest_distance_across_A": 2.06, "interface_dipole_eV": 0.28, "alignment": "straddling (type I), with the lower conduction edge in HfO₂ and the higher valence edge in HfO₂"}, "standard_errors": {}, "definitions": {"valence_offset_eV": "The film's valence edge less the substrate's.", "conduction_offset_eV": "The film's conduction edge less the substrate's.", "work_of_separation_J_per_m2": "The energy to part the interface into two relaxed slabs, with the film still strained.", "shortest_distance_across_A": "The shortest distance between an atom of the substrate and one of the film.", "interface_dipole_eV": "How far joining raises the film's levels against the substrate's, from where a common vacuum level puts them."}, "search": ["the learned potential PET-MAD, with D3's dispersion, relaxed 32 placings of 2 pairs of endings, and has a work of separation of 2.49 J/m² for this one", "HfO₂ ends, before relaxing and in one cell of its face, in HfO₃, Hf at 0.4 Å, O at 0.9 Å, O at 1.3 Å", "YAlO₃ ends, before relaxing and in one cell of its face, in O₂, YAl₂O at 1.0 Å, YO at 1.3 Å, O₂ at 2.2 Å"], "other_endings": ["in the same DFT with HfO₂ ending in O, Hf₂O at 0.6 Å, O₂ at 0.9 Å, HfO₃ at 2.4 Å, which ranks 0.29 J/m² behind: valence offset −1.82 eV, conduction offset −0.51 eV, dipole −1.16 eV and work of separation 2.25 J/m², with a bare ionisation energy of 7.17 eV for HfO₂ and Y–O nearest across (its joined cell's furthest atom, of Hf, moved 0.26 Å)"], "bonding": "shortest distance across 2.06 Å (O–Hf, the film's atom first); contacts within 1.17 times their covalent radii and 0.7 Å of both atoms' shortest: O–Hf 5.5 per nm² at 2.06 Å, Y–O 8.2 per nm² at 2.37–2.80 Å", "structure": {"cell_A": [[5.037, 0.0, 0.0], [0.0, 7.24, 0.0], [0.0, 0.0, 50.4]], "symbols": "O O O Hf Hf O O Hf Hf O O O O O O Hf Hf O O Hf Hf O O O O O O Hf Hf O O Hf Hf O O O O O O Hf Hf O O Hf Hf O O O O O O Hf Hf O O Hf Hf O O O O O Y O Al Al O Y O O O O Y O Al Al O Y O O O O Y O Al Al O Y O O O O Y O Al Al O Y O O O O Y O Al Al O Y O O O O Y O Al Al O Y O O O O Y O Al Al O Y O O", "substrate_atoms": 60, "positions_from_the_learned_potential_A": [[1.21, 3.31, 7.02], [3.4, 0.47, 7.05], [3.82, 3.24, 7.19], [0.03, 4.9, 7.46], [4.98, 1.58, 7.49], [0.85, 6.81, 7.54], [3.27, 5.32, 8.35], [2.53, 3.36, 8.77], [2.54, 7.16, 8.79], [1.27, 1.67, 9.12], [0.75, 4.51, 9.22], [3.82, 1.63, 9.23], [1.26, 6.79, 10.59], [3.22, 3.94, 10.64], [3.78, 6.7, 10.73], [0.02, 1.24, 10.91], [5.02, 5.04, 11.05], [0.7, 3.07, 11.5], [3.21, 1.58, 11.95], [2.52, 6.87, 12.45], [2.52, 3.38, 12.58], [1.26, 5.2, 12.73], [0.69, 0.69, 12.8], [3.78, 5.09, 12.84], [1.26, 3.04, 14.24], [3.21, 0.19, 14.28], [3.78, 2.92, 14.35], [0.0, 4.74, 14.5], [0.0, 1.25, 14.62], [0.69, 6.54, 15.13], [3.21, 5.05, 15.56], [2.52, 3.11, 16.07], [2.52, 6.85, 16.2], [1.26, 1.43, 16.34], [0.69, 4.16, 16.42], [3.78, 1.32, 16.45], [1.26, 6.51, 17.86], [3.21, 3.67, 17.89], [3.78, 6.39, 17.97], [0.0, 0.98, 18.11], [0.0, 4.72, 18.24], [0.7, 2.78, 18.73], [3.25, 1.29, 19.21], [2.51, 6.57, 19.65], [2.51, 3.1, 19.81], [1.25, 4.92, 19.95], [0.77, 0.44, 20.05], [3.78, 4.77, 20.11], [1.22, 2.85, 21.5], [3.35, 7.01, 21.45], [3.72, 2.67, 21.58], [5.0, 4.45, 21.85], [5.02, 1.01, 21.87], [0.73, 6.2, 22.42], [3.34, 4.76, 23.21], [2.46, 2.76, 23.29], [2.55, 6.72, 23.28], [1.33, 1.11, 23.36], [0.67, 3.78, 23.89], [3.83, 1.07, 23.6], [4.93, 2.99, 43.38], [4.93, 6.36, 43.38], [4.11, 1.06, 42.81], [1.93, 4.68, 42.67], [1.4, 6.4, 42.37], [1.41, 2.95, 42.37], [1.36, 1.06, 42.53], [4.08, 4.68, 42.24], [3.0, 2.57, 41.38], [3.0, 6.79, 41.38], [0.52, 3.16, 40.79], [0.52, 6.2, 40.79], [1.64, 1.06, 40.11], [3.62, 4.68, 39.89], [4.03, 6.48, 39.77], [4.03, 2.88, 39.77], [4.45, 1.06, 39.66], [1.45, 4.68, 39.4], [2.54, 2.55, 38.64], [2.54, 6.81, 38.64], [0.02, 3.19, 38.15], [0.02, 6.17, 38.15], [3.96, 1.06, 37.37], [1.93, 4.68, 37.16], [1.52, 6.49, 37.04], [1.52, 2.87, 37.04], [1.1, 1.06, 36.93], [4.11, 4.68, 36.72], [3.02, 2.55, 35.94], [3.02, 6.81, 35.94], [0.5, 3.18, 35.44], [0.5, 6.17, 35.45], [1.59, 1.06, 34.67], [3.62, 4.68, 34.46], [4.04, 6.49, 34.34], [4.04, 2.87, 34.34], [4.45, 1.06, 34.22], [1.44, 4.68, 34.01], [2.54, 2.55, 33.24], [2.54, 6.81, 33.24], [0.02, 3.19, 32.74], [0.02, 6.17, 32.74], [3.96, 1.06, 31.97], [1.93, 4.68, 31.75], [1.52, 6.49, 31.64], [1.52, 2.87, 31.64], [1.1, 1.06, 31.52], [4.11, 4.68, 31.31], [3.03, 2.55, 30.55], [3.04, 6.8, 30.56], [0.5, 3.16, 30.03], [0.5, 6.19, 30.03], [1.59, 1.06, 29.3], [3.66, 4.68, 29.06], [4.05, 6.49, 28.89], [4.04, 2.86, 28.89], [4.46, 1.06, 28.73], [1.45, 4.67, 28.64], [2.48, 2.58, 27.94], [2.49, 6.78, 27.97], [4.98, 3.16, 27.19], [4.98, 6.19, 27.19], [4.04, 1.06, 26.33], [1.79, 4.69, 26.39], [1.6, 6.52, 26.46], [1.58, 2.84, 26.4], [1.16, 1.05, 26.15], [4.23, 4.62, 25.5], [3.0, 2.78, 25.29], [2.99, 6.56, 25.28]], "relaxed_positions_A": [[1.21, 3.31, 7.02], [3.4, 0.47, 7.05], [3.82, 3.24, 7.19], [0.03, 4.9, 7.46], [4.98, 1.58, 7.49], [0.85, 6.81, 7.54], [3.27, 5.32, 8.35], [2.53, 3.36, 8.77], [2.54, 7.16, 8.79], [1.27, 1.67, 9.12], [0.75, 4.51, 9.22], [3.82, 1.63, 9.23], [1.26, 6.79, 10.59], [3.22, 3.94, 10.64], [3.78, 6.7, 10.73], [0.02, 1.24, 10.91], [5.02, 5.04, 11.05], [0.7, 3.07, 11.5], [3.21, 1.58, 11.95], [2.52, 6.87, 12.45], [2.52, 3.38, 12.58], [1.26, 5.2, 12.73], [0.69, 0.69, 12.8], [3.78, 5.09, 12.84], [1.26, 3.04, 14.24], [3.21, 0.19, 14.28], [3.78, 2.92, 14.35], [0.0, 4.74, 14.5], [0.0, 1.25, 14.62], [0.69, 6.54, 15.13], [3.21, 5.05, 15.56], [2.52, 3.11, 16.07], [2.52, 6.85, 16.2], [1.26, 1.43, 16.34], [0.69, 4.16, 16.42], [3.78, 1.32, 16.45], [1.26, 6.51, 17.86], [3.21, 3.67, 17.89], [3.78, 6.39, 17.97], [0.0, 0.98, 18.11], [0.0, 4.72, 18.24], [0.7, 2.78, 18.73], [3.24, 1.29, 19.2], [2.51, 6.56, 19.65], [2.51, 3.1, 19.81], [1.25, 4.92, 19.94], [0.76, 0.43, 20.05], [3.78, 4.77, 20.11], [1.22, 2.85, 21.49], [3.34, 7.0, 21.44], [3.72, 2.66, 21.57], [4.99, 4.45, 21.86], [5.02, 1.01, 21.86], [0.73, 6.2, 22.42], [3.32, 4.75, 23.2], [2.46, 2.75, 23.29], [2.55, 6.71, 23.28], [1.33, 1.1, 23.35], [0.65, 3.78, 23.87], [3.82, 1.06, 23.59], [4.92, 2.98, 43.4], [4.92, 6.35, 43.4], [4.11, 1.05, 42.83], [1.93, 4.67, 42.7], [1.4, 6.39, 42.39], [1.4, 2.94, 42.39], [1.35, 1.05, 42.55], [4.08, 4.67, 42.26], [3.0, 2.56, 41.4], [3.0, 6.78, 41.4], [0.52, 3.15, 40.81], [0.52, 6.19, 40.81], [1.63, 1.05, 40.13], [3.62, 4.67, 39.91], [4.03, 6.47, 39.79], [4.03, 2.87, 39.79], [4.44, 1.05, 39.68], [1.44, 4.67, 39.42], [2.54, 2.54, 38.66], [2.54, 6.8, 38.66], [0.01, 3.18, 38.17], [0.01, 6.16, 38.17], [3.96, 1.05, 37.39], [1.93, 4.67, 37.18], [1.51, 6.48, 37.06], [1.51, 2.86, 37.06], [1.1, 1.05, 36.95], [4.1, 4.67, 36.74], [3.01, 2.54, 35.96], [3.01, 6.8, 35.96], [0.49, 3.17, 35.47], [0.49, 6.16, 35.47], [1.59, 1.05, 34.69], [3.62, 4.67, 34.48], [4.03, 6.48, 34.36], [4.03, 2.86, 34.36], [4.44, 1.05, 34.24], [1.44, 4.67, 34.03], [2.53, 2.54, 33.26], [2.53, 6.79, 33.26], [0.01, 3.18, 32.76], [0.01, 6.16, 32.76], [3.96, 1.05, 31.99], [1.93, 4.67, 31.78], [1.51, 6.48, 31.66], [1.51, 2.86, 31.66], [1.1, 1.05, 31.54], [4.1, 4.67, 31.33], [3.02, 2.54, 30.56], [3.03, 6.79, 30.57], [0.49, 3.15, 30.03], [0.5, 6.18, 30.03], [1.58, 1.05, 29.33], [3.65, 4.67, 29.07], [4.04, 6.48, 28.92], [4.03, 2.85, 28.91], [4.45, 1.05, 28.75], [1.44, 4.66, 28.64], [2.48, 2.57, 27.94], [2.49, 6.77, 27.97], [4.97, 3.15, 27.2], [4.97, 6.17, 27.2], [4.02, 1.05, 26.38], [1.79, 4.68, 26.38], [1.59, 6.52, 26.47], [1.57, 2.83, 26.41], [1.14, 1.04, 26.16], [4.2, 4.61, 25.52], [2.99, 2.76, 25.29], [2.97, 6.55, 25.28]], "largest_force_eV_per_A": 0.032}, "notes_on_the_results": {"warnings": ["In the slab of YAlO₃, the elements' potentials have shifted from the bulk's by amounts that differ by 0.29 eV, and their mean places its edges."]}, "run_times": ["structure search with the learned potential PET-MAD and D3 (130 atoms): 285 s on 16 vCPUs (Intel Xeon).", "r²SCAN+rVV10 potentials and edges of a bulk crystal in our DFT code, 2 runs (12 to 20 atoms): 10 to 11 s each on 16 vCPUs (AMD EPYC, Intel Xeon).", "HSE06 band edges of a bulk crystal in our DFT code, 2 runs (12 to 20 atoms): 8 to 11 s each on 16 vCPUs (AMD EPYC).", "r²SCAN+rVV10 relaxation of a slab in our DFT code, 5 runs (60 to 130 atoms): 46 to 303 s each on 16 vCPUs (AMD EPYC).", "r²SCAN+rVV10 single point of a slab in our DFT code, 5 runs (60 to 130 atoms): 40 to 159 s each on 16 vCPUs (AMD EPYC)."]}